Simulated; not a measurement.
{"formula": "CsSrAsSe4", "space_group": "P2_1/m", "property": "band gap", "method": {"name": "HSE06, without phonons or spin–orbit coupling, but for the values that name the coupling", "program": "dft", "known_error": "In our tests on 150 semiconductors to which it gave 1 to 4 eV, HSE06 missed the measured gap by 0.3 eV on average, and was up to about 1 eV too narrow in ionic ones."}, "notes": ["Coordinates of k are in the reciprocal axes of the conventional cell."], "values": {"band_gap_eV": 2.06, "gap_type": "direct", "valence_top_at": "zone-boundary point k = (0.5, 0, 0)", "conduction_bottom_at": "zone-boundary point k = (0.5, 0, 0)", "least_direct_gap_eV": 2.06, "band_gap_with_spin_orbit_eV": 2.06}, "structure": {"cell": {"a": 6.972, "b": 7.163, "c": 9.689, "beta": 108.89}, "sites": [["Cs", "2e", 0.2712, 0.25, 0.069], ["Sr", "2e", 0.2368, 0.25, 0.5494], ["As", "2e", 0.8057, 0.25, 0.6841], ["Se", "2e", 0.6124, 0.25, 0.4386], ["Se", "2e", 0.6101, 0.25, 0.8363], ["Se", "4f", 0.0183, 0.5079, 0.724]], "relaxed_in": "r²SCAN+rVV10", "starting_structure": "a guess, made by putting other elements into another crystal's structure, and relaxing or resizing it with learned potentials"}, "ground_state": {"method": "r²SCAN+rVV10", "program": "dft", "energy_above_hull_meV_per_atom": 0, "band_gap_eV": 1.41, "magnetic_order": "none"}, "notes_on_the_results": {"notes": ["Spin–orbit coupling doesn't change the gap in r²SCAN on this structure, and so is taken not to change HSE06's."]}, "run_times": {"this_property": ["HSE06 single point with band energies (14 atoms, 36 k-points, bands at 6 k-points): 35 s on 32 vCPUs (Intel Xeon).", "r²SCAN single point (14 atoms, 24 k-points): 12 s on 4 vCPUs (Intel Xeon).", "r²SCAN single point (14 atoms, 90 k-points): 15 s on 16 vCPUs (Intel Xeon).", "r²SCAN single point with band energies (14 atoms, 24 k-points, bands at 76 k-points): 29 s on 16 vCPUs (Intel Xeon).", "r²SCAN single point with band energies (14 atoms, 24 k-points, bands at 17 k-points): 23 s on 4 vCPUs (Intel Xeon).", "r²SCAN+SOC single point with band energies (14 atoms, 24 k-points, with a search for the band edges over many further k-points): 63 s on 16 vCPUs (Intel Xeon).", "Together these used 50 vCPU-minutes.", "Of these, the runs added for a study of the band edges with spin–orbit coupling (methods run: r²SCAN, r²SCAN+SOC) used 31 vCPU-minutes.", "A calculation may also rest on runs that weren't added for it."]}}